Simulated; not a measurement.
{"material": "F-43m GaP(110) on Pnma SnS(100)", "family": "junctions of semiconductors and insulators", "design": {"substrate": "SnS", "film": "GaP", "fit": 1}, "method": "One abrupt interface between two stoichiometric slabs in vacuum, at 0 K, with the film strained to the substrate. Indices are on the axes of each space group's standard setting. Each crystal was relaxed beforehand in r²SCAN+rVV10 in VASP. The learned potential PET-MAD ranked its faces and endings, and with D3 chose the arrangement, and but for magnetic metals and some other magnets set the film's thinning and inner displacements and each slab's far face, which DFT holds as they are. r²SCAN+rVV10 in our DFT code (PAW, 480 eV, dipole correction) relaxed up to 6 Å on each side of the interface, and the same atoms of each slab alone, for up to three pairs of endings. The values are those of the pair with the highest work of separation less the cost of its two cuts, which is the potential's less what the bare slabs gain in DFT. Band edges are those of the unstrained bulk crystals in HSE06, plus any spin–orbit shift, lined up by the atoms' potentials in each slab's middle, and followed to the interface along any field there. The spin–orbit shifts of SnS and GaP are from r²SCAN in VASP.", "check_against_measurements": {"summary": "The valence offsets were compared with published measurements on 103 pairs, whatever face was measured, and the conduction offsets on 40, many of them derived from measured gaps. They were 0.91 and 0.93 eV off (root mean square). Half of the valence offsets were within 0.38 eV, but 19 missed by over 1 eV, and the worst by 3.9 eV. Sorted afterwards, those with a face that is said to be made neutral by a partly filled plane, or with a warning of a field, did no better than predicting no change, and those with a gap of over 6 eV were about 1.2 eV off. The work and the dipole are unchecked. About a fifth of the library was added after this comparison: most of its magnets, ordered alloys and semimetals, every crystal of over 24 atoms, and those with Pr, Nd or a noble gas.", "properties": {"valence offset": {"bar": "missed, with a mean error in a change of 0.92 eV, against a bar of 0.35 and 1.76 for predicting no change", "least_change_taken_as_resolved": "0.95 eV"}, "conduction offset": {"bar": "missed, with a mean error in a change of 0.70 eV, against a bar of 0.35 and 1.42 for predicting no change", "least_change_taken_as_resolved": "0.95 eV"}}}, "known_limit": "Our DFT code often warns that a k-mesh, which is shifted off Γ, lacks the crystal's symmetry. For 107 bulk crystals with that warning, the HSE06 gaps were within 0.1 eV of VASP's. Its effect on the slabs is untested.", "warnings": ["Nothing tests how far the two crystals would react in time, or whether this interface could be grown. Other faces, endings or oxygen contents can give very different values."], "caution": "Some of these results are doubtful; see the notes after them.", "substrate": {"formula": "SnS", "space_group": "Pnma", "lattice_lengths_A": [11.164, 3.962, 4.426], "face": "(100)", "cells_in_the_ending": 1, "outer_planes_before_relaxing": "Sn, S at 0.3 Å, S at 2.6 Å, Sn at 2.9 Å", "on_the_relaxed_bare_face": "each element's outermost atom lies at a depth of 0.0 Å for Sn and 0.4 Å for S", "hse06_gap_eV": 1.13, "r2scan_rvv10_gap_without_spin_orbit_coupling_eV": 1.05, "spin_orbit_coupling_included": true, "bare_ionisation_energy_eV": 4.7, "bare_electron_affinity_eV": 3.57}, "film": {"formula": "GaP", "space_group": "F-43m", "lattice_lengths_A": [5.434, 5.434, 5.434], "face": "(110)", "cells_in_the_ending": 1, "outer_planes_before_relaxing": "GaP, GaP at 1.9 Å", "on_the_relaxed_bare_face": "each element's outermost atom lies at a depth of 0.0 Å for P and 0.6 Å for Ga", "note": "The lattice lengths are the unstrained crystal's, and the bare levels the strained film's.", "hse06_gap_eV": 2.21, "r2scan_rvv10_gap_without_spin_orbit_coupling_eV": 1.79, "spin_orbit_coupling_included": true, "bare_ionisation_energy_eV": 5.81, "bare_electron_affinity_eV": 3.6}, "fit": "4 cells of GaP(110) on 5 of SnS(100), with [1-10] along [010], in 87.7 Å² and 160 atoms; the film is strained by +3.1% and +1.8% in the plane and −0.9% along its normal", "values": {"valence_offset_eV": 0.08, "conduction_offset_eV": 1.16, "work_of_separation_J_per_m2": 0.45, "shortest_distance_across_A": 2.31, "interface_dipole_eV": 1.19, "alignment": "between types I and II, as the two valence edges are nearly level"}, "standard_errors": {}, "definitions": {"valence_offset_eV": "The film's valence edge less the substrate's.", "conduction_offset_eV": "The film's conduction edge less the substrate's.", "work_of_separation_J_per_m2": "The energy to part the interface into two relaxed slabs, with the film still strained.", "shortest_distance_across_A": "The shortest distance between an atom of the substrate and one of the film.", "interface_dipole_eV": "How far joining raises the film's levels against the substrate's, from where a common vacuum level puts them."}, "search": ["the learned potential PET-MAD, with D3's dispersion, relaxed 32 placings, and has a work of separation of 0.47 J/m² for this one", "SnS ends, before relaxing and in one cell of its face, in Sn, S at 0.3 Å, S at 2.6 Å, Sn at 2.9 Å", "GaP ends, before relaxing and in one cell of its face, in GaP, GaP at 1.9 Å"], "other_endings": [], "bonding": "shortest distance across 2.31 Å (Ga–S, the film's atom first); contacts within 1.17 times their covalent radii and 0.7 Å of both atoms' shortest: Ga–S 3.4 per nm² at 2.31–2.38 Å, P–Sn 3.4 per nm² at 2.62–2.76 Å", "structure": {"cell_A": [[3.962, 0.0, 0.0], [0.0, 22.129, 0.0], [0.0, 0.0, 53.76]], "symbols": "Sn S S Sn Sn S S Sn Sn S S Sn Sn S S Sn Sn S S Sn Sn S S Sn Sn S S Sn Sn S S Sn Sn S S Sn Sn S S Sn Sn S S Sn Sn S S Sn Sn S S Sn Sn S S Sn Sn S S Sn Sn S S Sn Sn S S Sn Sn S S Sn Sn S S Sn Sn S S Sn Ga P Ga P Ga P Ga P Ga P Ga P Ga P Ga P Ga P Ga P Ga P Ga P Ga P Ga P Ga P Ga P Ga P Ga P Ga P Ga P Ga P Ga P Ga P Ga P Ga P Ga P Ga P Ga P Ga P Ga P Ga P Ga P Ga P Ga P Ga P Ga P Ga P Ga P Ga P Ga P", "substrate_atoms": 80, "positions_from_the_learned_potential_A": [[2.97, 3.97, 6.89], [0.99, 2.23, 7.26], [2.96, 4.43, 9.46], [0.98, 1.74, 9.81], [2.97, 2.77, 12.51], [0.99, 0.07, 12.85], [2.97, 2.28, 15.1], [0.99, 0.56, 15.44], [2.97, 3.87, 18.09], [0.99, 2.14, 18.43], [2.97, 4.36, 20.68], [0.99, 1.66, 21.02], [2.99, 3.02, 23.67], [1.01, 0.18, 23.97], [2.99, 2.33, 26.2], [1.01, 0.6, 26.58], [2.97, 8.39, 6.89], [0.99, 6.66, 7.26], [2.96, 8.86, 9.46], [0.98, 6.16, 9.81], [2.97, 7.2, 12.51], [0.99, 4.5, 12.85], [2.97, 6.71, 15.1], [0.99, 4.98, 15.44], [2.97, 8.3, 18.09], [0.99, 6.57, 18.43], [2.97, 8.78, 20.68], [0.99, 6.08, 21.02], [2.98, 7.57, 23.32], [1.01, 4.7, 24.1], [3.0, 6.34, 27.3], [1.02, 4.55, 26.88], [2.97, 12.82, 6.89], [0.99, 11.09, 7.26], [2.96, 13.29, 9.46], [0.98, 10.59, 9.81], [2.97, 11.62, 12.51], [0.99, 8.92, 12.85], [2.97, 11.13, 15.1], [0.99, 9.41, 15.44], [2.97, 12.72, 18.09], [0.99, 11.0, 18.43], [2.97, 13.21, 20.68], [0.99, 10.51, 21.02], [2.98, 12.01, 23.3], [1.0, 9.13, 23.79], [3.0, 11.09, 27.66], [1.02, 9.36, 27.25], [2.97, 17.25, 6.89], [0.99, 15.51, 7.26], [2.96, 17.71, 9.46], [0.98, 15.02, 9.81], [2.97, 16.05, 12.51], [0.99, 13.35, 12.85], [2.97, 15.56, 15.1], [0.99, 13.83, 15.44], [2.97, 17.15, 18.09], [0.99, 15.42, 18.43], [2.97, 17.63, 20.68], [0.99, 14.93, 21.02], [2.98, 16.35, 23.26], [1.0, 13.54, 23.83], [3.0, 16.33, 27.81], [1.02, 14.65, 27.29], [2.97, 21.67, 6.89], [0.99, 19.94, 7.26], [2.96, 0.01, 9.46], [0.98, 19.44, 9.81], [2.97, 20.47, 12.51], [0.99, 17.77, 12.85], [2.97, 19.99, 15.1], [0.99, 18.26, 15.44], [2.97, 21.57, 18.09], [0.99, 19.85, 18.43], [2.97, 22.06, 20.68], [0.99, 19.36, 21.02], [3.0, 20.6, 23.71], [1.0, 17.87, 23.88], [3.0, 20.37, 26.33], [1.02, 18.66, 26.79], [1.02, 15.34, 46.29], [3.0, 16.45, 46.87], [3.0, 17.73, 44.86], [1.02, 13.54, 44.79], [1.02, 14.97, 42.88], [3.0, 16.34, 42.91], [3.0, 17.72, 40.99], [1.02, 13.55, 40.99], [1.01, 14.96, 39.09], [3.0, 16.31, 39.09], [3.0, 17.72, 37.19], [1.02, 13.55, 37.19], [1.01, 14.96, 35.28], [3.0, 16.31, 35.28], [3.0, 17.73, 33.41], [1.02, 13.54, 33.42], [1.02, 14.93, 31.53], [3.0, 16.25, 31.57], [3.0, 17.7, 29.76], [1.02, 13.53, 29.65], [1.02, 9.81, 46.29], [3.0, 10.92, 46.87], [3.0, 12.19, 44.86], [1.02, 8.01, 44.79], [1.02, 9.44, 42.88], [3.0, 10.8, 42.91], [3.0, 12.19, 40.99], [1.02, 8.01, 40.99], [1.01, 9.42, 39.09], [3.0, 10.78, 39.09], [3.0, 12.19, 37.19], [1.02, 8.01, 37.19], [1.01, 9.42, 35.28], [3.0, 10.78, 35.28], [3.0, 12.21, 33.42], [1.02, 8.0, 33.4], [1.02, 9.48, 31.57], [3.0, 10.79, 31.56], [3.0, 12.19, 29.68], [1.02, 8.19, 29.65], [1.02, 4.27, 46.29], [3.0, 5.39, 46.87], [3.0, 6.66, 44.86], [1.02, 2.48, 44.79], [1.02, 3.91, 42.88], [3.0, 5.27, 42.91], [3.0, 6.66, 40.99], [1.02, 2.48, 40.99], [1.01, 3.89, 39.09], [3.0, 5.25, 39.09], [3.0, 6.66, 37.19], [1.02, 2.48, 37.19], [1.01, 3.89, 35.28], [3.0, 5.25, 35.28], [3.0, 6.65, 33.36], [1.02, 2.51, 33.34], [1.02, 3.95, 31.42], [3.0, 5.3, 31.37], [3.0, 6.89, 29.57], [1.02, 2.58, 29.45], [1.02, 20.87, 46.29], [3.0, 21.99, 46.87], [3.0, 1.13, 44.86], [1.02, 19.08, 44.79], [1.02, 20.5, 42.88], [3.0, 21.87, 42.91], [3.0, 1.12, 40.99], [1.02, 19.08, 40.99], [1.01, 20.49, 39.09], [3.0, 21.85, 39.09], [3.0, 1.12, 37.19], [1.02, 19.08, 37.19], [1.01, 20.49, 35.28], [3.0, 21.85, 35.28], [3.0, 1.14, 33.39], [1.02, 19.09, 33.37], [1.02, 20.44, 31.4], [3.0, 21.8, 31.47], [3.0, 1.46, 30.0], [1.02, 19.0, 29.52]], "relaxed_positions_A": [[2.97, 3.97, 6.89], [0.99, 2.23, 7.26], [2.96, 4.43, 9.46], [0.98, 1.74, 9.81], [2.97, 2.77, 12.51], [0.99, 0.07, 12.85], [2.97, 2.28, 15.1], [0.99, 0.56, 15.44], [2.97, 3.87, 18.09], [0.99, 2.14, 18.43], [2.97, 4.36, 20.68], [0.99, 1.66, 21.02], [2.99, 3.03, 23.7], [1.01, 0.16, 23.98], [2.99, 2.31, 26.21], [1.01, 0.58, 26.61], [2.97, 8.39, 6.89], [0.99, 6.66, 7.26], [2.96, 8.86, 9.46], [0.98, 6.16, 9.81], [2.97, 7.2, 12.51], [0.99, 4.5, 12.85], [2.97, 6.71, 15.1], [0.99, 4.98, 15.44], [2.97, 8.3, 18.09], [0.99, 6.57, 18.43], [2.97, 8.78, 20.68], [0.99, 6.08, 21.02], [2.97, 7.58, 23.31], [1.0, 4.72, 24.14], [3.0, 6.37, 27.27], [1.01, 4.58, 26.91], [2.97, 12.82, 6.89], [0.99, 11.09, 7.26], [2.96, 13.29, 9.46], [0.98, 10.59, 9.81], [2.97, 11.62, 12.51], [0.99, 8.92, 12.85], [2.97, 11.13, 15.1], [0.99, 9.41, 15.44], [2.97, 12.72, 18.09], [0.99, 11.0, 18.43], [2.97, 13.21, 20.68], [0.99, 10.51, 21.02], [2.97, 12.0, 23.28], [0.99, 9.14, 23.79], [3.0, 11.09, 27.64], [1.02, 9.35, 27.23], [2.97, 17.25, 6.89], [0.99, 15.51, 7.26], [2.96, 17.71, 9.46], [0.98, 15.02, 9.81], [2.97, 16.05, 12.51], [0.99, 13.35, 12.85], [2.97, 15.56, 15.1], [0.99, 13.83, 15.44], [2.97, 17.15, 18.09], [0.99, 15.42, 18.43], [2.97, 17.63, 20.68], [0.99, 14.93, 21.02], [2.98, 16.34, 23.24], [0.99, 13.52, 23.84], [3.0, 16.32, 27.79], [1.02, 14.63, 27.29], [2.97, 21.67, 6.89], [0.99, 19.94, 7.26], [2.96, 0.01, 9.46], [0.98, 19.44, 9.81], [2.97, 20.47, 12.51], [0.99, 17.77, 12.85], [2.97, 19.99, 15.1], [0.99, 18.26, 15.44], [2.97, 21.57, 18.09], [0.99, 19.85, 18.43], [2.97, 22.06, 20.68], [0.99, 19.36, 21.02], [2.99, 20.58, 23.69], [1.0, 17.85, 23.88], [2.99, 20.33, 26.29], [1.01, 18.63, 26.78], [1.02, 15.35, 46.3], [3.0, 16.46, 46.88], [3.01, 17.73, 44.88], [1.03, 13.55, 44.81], [1.02, 14.98, 42.89], [3.0, 16.34, 42.92], [3.0, 17.73, 41.01], [1.02, 13.55, 41.01], [1.02, 14.96, 39.11], [3.0, 16.32, 39.11], [3.0, 17.73, 37.2], [1.02, 13.55, 37.21], [1.02, 14.96, 35.3], [3.0, 16.32, 35.3], [3.0, 17.73, 33.41], [1.02, 13.54, 33.43], [1.02, 14.94, 31.54], [3.0, 16.26, 31.57], [3.0, 17.69, 29.74], [1.02, 13.52, 29.66], [1.02, 9.81, 46.3], [3.0, 10.93, 46.88], [3.01, 12.2, 44.88], [1.03, 8.02, 44.81], [1.02, 9.45, 42.89], [3.0, 10.81, 42.92], [3.0, 12.2, 41.01], [1.02, 8.02, 41.01], [1.02, 9.43, 39.11], [3.0, 10.79, 39.11], [3.0, 12.2, 37.2], [1.02, 8.02, 37.21], [1.02, 9.43, 35.3], [3.0, 10.79, 35.3], [3.0, 12.21, 33.43], [1.02, 8.01, 33.42], [1.02, 9.47, 31.57], [3.0, 10.79, 31.56], [3.0, 12.19, 29.67], [1.02, 8.19, 29.64], [1.02, 4.28, 46.3], [3.0, 5.4, 46.88], [3.01, 6.67, 44.88], [1.03, 2.49, 44.81], [1.02, 3.91, 42.89], [3.0, 5.28, 42.92], [3.0, 6.66, 41.01], [1.02, 2.49, 41.01], [1.02, 3.9, 39.11], [3.0, 5.26, 39.11], [3.0, 6.66, 37.2], [1.02, 2.49, 37.21], [1.02, 3.9, 35.3], [3.0, 5.26, 35.3], [3.0, 6.66, 33.37], [1.02, 2.52, 33.36], [1.02, 3.96, 31.43], [3.0, 5.32, 31.38], [3.0, 6.9, 29.55], [1.02, 2.59, 29.48], [1.02, 20.88, 46.3], [3.0, 21.99, 46.88], [3.01, 1.14, 44.88], [1.03, 19.08, 44.81], [1.02, 20.51, 42.89], [3.0, 21.88, 42.92], [3.0, 1.13, 41.01], [1.02, 19.09, 41.01], [1.02, 20.5, 39.11], [3.0, 21.85, 39.11], [3.0, 1.13, 37.2], [1.02, 19.09, 37.21], [1.02, 20.5, 35.3], [3.0, 21.85, 35.3], [3.0, 1.14, 33.39], [1.02, 19.09, 33.38], [1.02, 20.44, 31.41], [3.0, 21.79, 31.47], [3.0, 1.47, 30.02], [1.02, 19.02, 29.51]], "largest_force_eV_per_A": 0.043}, "notes_on_the_results": {"warnings": ["The joined cell has rearranged, moving an atom of S in SnS by 1.7 Å, and another search could end elsewhere.", "The comparison with measurements had no search of the whole zone, and took every spin–orbit shift from r²SCAN, so it doesn't test how the edges of SnS are found here."]}, "run_times": ["structure search with the learned potential PET-MAD and D3 (160 atoms): 257 s on 16 vCPUs (AMD EPYC).", "r²SCAN+rVV10 potentials and edges of a bulk crystal in our DFT code, 2 runs (2 to 8 atoms): 3 to 8 s each on 16 vCPUs (AMD EPYC, Intel Xeon).", "HSE06 band edges of a bulk crystal in our DFT code, 2 runs (2 to 8 atoms): 8 to 20 s each on 16 vCPUs (Intel Xeon).", "r²SCAN+rVV10 relaxation of a slab in our DFT code, 3 runs (80 to 160 atoms): 52 to 364 s each on 16 vCPUs (AMD EPYC).", "r²SCAN+rVV10 single point of a slab in our DFT code, 3 runs (80 to 160 atoms): 72 to 769 s each on 16 vCPUs (AMD EPYC, Intel Xeon).", "HSE06 band edges of SnS, at listed points and over the zone, in our DFT code (8 atoms): 13 s on 16 vCPUs (AMD EPYC).", "HSE06 band edges of GaP, at listed points and over the zone, in our DFT code (2 atoms): 10 s on 16 vCPUs (AMD EPYC)."]}